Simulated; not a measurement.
{"material": "amorphous As₁₅S₈₅", "family": "chalcogenide glasses", "design": {"Ge": 0, "As": 15, "Sb": 0, "Si": 0, "Ga": 0, "chalcogens": {"S": 100}}, "nominal_atomic_percent": {"As": 15, "S": 85.0}, "method": "One small cell of this glass, which a learned potential quenched from the melt. r²SCAN-D3 in the DFT code relaxed the atoms without spin, in a cell whose volume the potential had set, and HSE06 was run on the result. A gap lies between a cell's highest filled and lowest empty levels at Γ. The gap without tail states leaves about four orbitals per hundred atoms out of each band. The formation energy is from the elements' crystals, with no correction. The quench is many orders of magnitude faster than any real melt's, and the glass has no hydrogen or pores, so a deposited film may be denser or lighter. This composition may crystallise or unmix when it is really melted. In tests r²SCAN-D3 lowered the potential's resting cells by 20 to 75 meV/atom, so the potential's structures are approximate.", "check_against_measurements": "None of these values has been checked against measurements.", "atoms_in_the_cell": {"As": 12, "S": 68}, "shows_crystalline_order": false, "formation_energy_ev_per_atom": 0.021, "r2scan_gap_ev": 2.108, "r2scan_gap_without_tail_states_ev": 2.411, "hse06_gap_ev": 2.846, "hse06_gap_without_tail_states_ev": 3.148, "relaxation": {"converged": true, "steps": 29, "energy_change_ev": -4.041, "largest_force_left_ev_per_angstrom": 0.049}, "structure_from_the_learned_potential": {"cubic_cell_side_angstrom": 13.026, "positions_angstrom": {"As": [[10.547, 11.523, 12.941], [2.984, 4.303, 4.596], [0.31, 11.842, 3.496], [7.282, 7.85, 11.933], [8.022, 0.427, 11.433], [1.026, 5.002, 1.096], [11.746, 11.464, 6.465], [4.824, 12.628, 8.876], [6.107, 9.249, 1.826], [11.28, 2.795, 9.126], [1.3, 3.136, 7.509], [6.243, 6.283, 4.513]], "S": [[2.386, 12.689, 3.079], [7.16, 1.5, 1.525], [11.736, 12.55, 8.477], [11.828, 5.373, 11.504], [6.558, 1.726, 12.641], [8.369, 3.179, 1.861], [12.437, 0.304, 2.031], [1.528, 2.747, 5.292], [12.835, 0.055, 5.338], [4.161, 8.108, 2.227], [6.447, 9.815, 4.015], [12.652, 8.334, 6.993], [4.212, 9.238, 11.588], [12.984, 3.936, 12.383], [11.42, 6.975, 1.726], [9.812, 1.702, 12.092], [7.847, 0.38, 4.394], [3.896, 4.894, 8.768], [8.363, 6.288, 3.666], [0.552, 8.27, 3.82], [4.243, 6.556, 0.885], [1.215, 10.557, 0.204], [2.185, 5.257, 7.683], [0.561, 10.162, 6.914], [8.132, 3.344, 7.913], [1.648, 2.941, 1.85], [7.158, 10.268, 7.875], [5.269, 10.912, 12.135], [3.262, 4.88, 10.741], [9.446, 4.202, 9.176], [0.517, 7.154, 5.535], [6.969, 5.628, 12.355], [8.699, 11.796, 5.295], [9.503, 6.15, 5.348], [3.443, 11.565, 4.43], [6.665, 6.608, 6.75], [1.249, 11.853, 11.605], [12.163, 3.782, 7.304], [10.558, 12.486, 1.995], [3.812, 3.048, 11.459], [6.304, 4.001, 4.512], [3.303, 0.082, 7.222], [4.454, 12.97, 5.524], [2.422, 0.346, 12.396], [9.901, 2.598, 3.056], [3.512, 3.213, 2.647], [11.279, 0.342, 11.758], [5.007, 11.132, 1.141], [12.204, 5.238, 2.441], [8.312, 11.762, 12.92], [9.587, 9.199, 9.82], [4.787, 3.517, 5.78], [2.338, 1.717, 10.84], [12.938, 9.123, 12.607], [8.058, 10.58, 9.718], [6.814, 2.276, 9.106], [6.628, 0.585, 7.907], [10.28, 0.959, 8.148], [6.076, 5.655, 1.185], [1.145, 7.62, 11.921], [5.478, 8.005, 10.544], [8.472, 10.244, 3.962], [9.153, 1.933, 4.841], [11.633, 8.411, 3.205], [5.167, 10.484, 8.1], [8.738, 7.38, 10.249], [0.044, 6.655, 10.478], [8.548, 7.422, 6.64]]}}, "structure_relaxed_by_dft": {"cubic_cell_side_angstrom": 13.026, "positions_angstrom": {"As": [[10.927, 11.981, 12.962], [2.46, 4.564, 4.776], [13.0, 12.025, 3.857], [7.71, 7.761, 12.107], [8.247, 0.782, 11.409], [0.95, 5.2, 0.98], [11.971, 11.263, 6.951], [4.909, 12.086, 8.708], [6.153, 9.716, 1.624], [11.128, 2.68, 8.86], [0.996, 2.68, 7.426], [6.558, 6.46, 4.455]], "S": [[2.11, 12.362, 3.095], [6.874, 1.659, 1.57], [11.625, 12.395, 8.894], [11.42, 5.322, 11.865], [6.548, 1.775, 12.586], [7.777, 3.448, 2.143], [12.25, 0.728, 2.588], [1.89, 2.459, 5.376], [0.152, 12.872, 5.942], [4.332, 8.468, 2.282], [6.809, 9.874, 3.782], [12.809, 8.168, 7.282], [4.652, 9.755, 11.647], [12.865, 3.983, 12.394], [11.728, 7.34, 1.901], [9.82, 2.059, 12.363], [7.969, 0.872, 4.787], [3.592, 4.257, 9.065], [8.569, 6.432, 3.424], [0.754, 8.765, 4.164], [4.146, 7.105, 0.785], [0.659, 9.744, 0.32], [1.784, 4.713, 8.188], [0.499, 9.959, 7.999], [7.686, 3.179, 7.728], [1.772, 3.26, 1.817], [7.462, 10.248, 7.304], [5.329, 11.665, 12.161], [3.281, 3.489, 10.942], [9.164, 3.822, 9.032], [1.031, 7.522, 5.802], [6.687, 5.717, 12.233], [8.952, 12.053, 4.974], [9.835, 5.785, 4.95], [3.374, 11.347, 4.35], [7.363, 6.665, 6.623], [2.161, 11.008, 12.781], [11.97, 3.512, 6.921], [10.499, 12.881, 1.972], [3.54, 1.453, 10.775], [5.969, 4.248, 4.701], [3.543, 0.04, 7.171], [4.443, 12.784, 5.357], [1.394, 12.933, 12.659], [9.645, 2.943, 2.762], [3.45, 3.888, 2.835], [11.404, 0.897, 11.849], [5.237, 11.744, 1.216], [12.239, 5.415, 2.433], [8.75, 11.818, 12.51], [9.71, 8.786, 9.483], [4.431, 4.822, 5.953], [1.708, 0.5, 10.707], [12.584, 9.276, 11.702], [8.552, 10.436, 9.053], [6.367, 2.011, 8.73], [6.897, 0.027, 8.205], [10.156, 0.688, 8.327], [5.744, 5.749, 1.012], [0.611, 7.618, 10.893], [6.175, 8.783, 10.731], [8.649, 10.823, 3.401], [9.346, 2.35, 4.737], [11.826, 8.522, 3.58], [5.478, 10.058, 7.772], [8.592, 7.167, 10.082], [12.182, 6.382, 10.247], [9.328, 7.191, 6.319]]}}, "run_times": ["a learned potential's quench at 0.5 K/ps in LAMMPS, 4 melts to a run, 4 runs (400 atoms): 6,266 to 6,352 s each on 4 vCPUs (AMD EPYC).", "a learned potential's quench of 6 small cells in LAMMPS (80 atoms): 259 s on 4 vCPUs (AMD EPYC).", "r²SCAN-D3 relaxation, 6 runs (80 atoms): 157 to 695 s each on 16 vCPUs (AMD EPYC, Intel Xeon).", "r²SCAN-D3 single point, 6 runs (80 atoms): 7 to 12 s each on 16 vCPUs (AMD EPYC).", "HSE06 single point, 6 runs (80 atoms): 15 to 25 s each on 16 vCPUs (AMD EPYC, Intel Xeon)."]}